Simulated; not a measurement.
{"material": "Pm-3m FeNi₃(110) on Fm-3m PbS(110)", "family": "metals on semiconductors and insulators", "design": {"substrate": "PbS", "film": "FeNi3", "fit": 1}, "method": "One abrupt interface between two stoichiometric slabs in vacuum, at 0 K, with the film strained to the substrate. Indices are on the axes of each space group's standard setting. Each crystal was relaxed beforehand in r²SCAN+rVV10 in VASP. The learned potential PET-MAD ranked its faces and endings, and with D3 chose the arrangement, and but for magnetic metals and some other magnets set the film's thinning and inner displacements and each slab's far face, which DFT holds as they are. r²SCAN+rVV10 in our DFT code (PAW, 480 eV, dipole correction) relaxed up to 6 Å on each side of the interface, and the same atoms of each slab alone, for up to three pairs of endings. The values are those of the pair with the highest work of separation less the cost of its two cuts, which is the potential's less what the bare slabs gain in DFT. Band edges are those of the unstrained bulk crystals in HSE06, plus any spin–orbit shift, lined up by the atoms' potentials in each slab's middle, and followed to the interface along any field there. The spin–orbit shifts of PbS are HSE06's own, on that build. They're how far the whole zone's edges move, against the mean potential, when the coupling is turned on.", "check_against_measurements": {"summary": "The barriers were compared with published measurements on 249 pairs, whatever face was measured and with a pair's two barriers related by its measured gap, and were 0.45 eV off for electrons and 0.53 for holes (root mean square), with the largest misses on wide gaps. Their differences between two substrates under one metal beat predicting none, though for electrons only narrowly without the gaps of over 5 eV, but those between two metals on one substrate didn't: they were 0.44 eV off against 0.38, though 70% of those measured at 0.2 eV or more had the right sign. The works were compared with those of 62 pairs, mostly from liquid drops on ceramics or glass and then raised by 28% (the median by which the solid metals' calculated surface energies exceed their liquids' measured surface tensions), and were 0.76 J/m² too high on average, most of all on nitrides, SiC and diamond, and their differences were worse than predicting none (1.04 against 0.54 J/m²). The dipole is unchecked. Where two metals' barriers were calculated to differ by 0.65 eV or more, the measured difference was typically a third of that, so a ranking of metals is the calculation's, and may not hold in real contacts. The 25 electron barriers that were calculated at 0.6 eV or less, with 1.5 eV or more for holes, were 0.5 eV too low on average. About a fifth of the library was added after this comparison: most of its magnets, ordered alloys and semimetals, every crystal of over 24 atoms, and those with Pr, Nd or a noble gas. Eleven electron barriers with those metals, seven of them Cr's, were then 0.77 eV off, or 0.43 without Cr on BN, which was 2.2 eV too low. Three more were stopped unfinished.", "properties": {"electron barrier": {"bar": "missed, with an error in a change of substrate of 0.63 eV, against a bar of 0.40 and 1.31 for predicting no change", "least_change_taken_as_resolved": "0.65 eV"}, "hole barrier": {"bar": "missed, with an error in a change of substrate of 0.80 eV, against a bar of 0.40 and 1.71 for predicting no change", "least_change_taken_as_resolved": "0.8 eV"}}, "failed": {"a barrier's change between two metals on one substrate": "an error of 0.44 eV, against a bar of 0.40 and 0.38 for predicting no change", "work of separation": "an error in a change of 1.04 J/m², against a bar of 0.45 and 0.54 for predicting no change"}}, "known_limit": "Against measurements of liquid metals on crystals with a gap, this method's works of separation did worse than predicting no change. They are those of ideal, clean faces, and can be many times the measured ones, above all on diamond, SiC and nitrides. Our DFT code often warns that a k-mesh, which is shifted off Γ, lacks the crystal's symmetry. For 107 bulk crystals with that warning, the HSE06 gaps were within 0.1 eV of VASP's. Its effect on the slabs is untested.", "warnings": ["Nothing tests how far the two crystals would react in time, or whether this interface could be grown. Other faces, endings or oxygen contents can give very different values."], "caution": "Some of these results are doubtful; see the notes after them.", "substrate": {"formula": "PbS", "space_group": "Fm-3m", "lattice_lengths_A": [5.944, 5.944, 5.944], "face": "(110)", "cells_in_the_ending": 1, "outer_planes_before_relaxing": "PbS, PbS at 2.1 Å", "on_the_relaxed_bare_face": "each element's outermost atom lies at a depth of 0.0 Å for Pb and 0.1 Å for S", "hse06_gap_eV": 0.3, "r2scan_rvv10_gap_without_spin_orbit_coupling_eV": 0.59, "spin_orbit_coupling_included": true, "bare_ionisation_energy_eV": 4.58, "bare_electron_affinity_eV": 4.27}, "film": {"formula": "FeNi3", "space_group": "Pm-3m", "lattice_lengths_A": [3.505, 3.505, 3.505], "face": "(110)", "cells_in_the_ending": 1, "outer_planes_before_relaxing": "Ni₂, FeNi at 1.2 Å, Ni₂ at 2.5 Å", "on_the_relaxed_bare_face": "each element's outermost atom lies at a depth of 0.0 Å for Ni and 1.1 Å for Fe", "note": "The lattice lengths are the unstrained crystal's, and the bare levels the strained film's.", "bare_work_function_eV": 4.55}, "fit": "3 cells of FeNi₃(110) on 2 of PbS(110), with [1-11] along [001], in 50.0 Å² and 104 atoms; the film is strained by −2.1% and −2.1% in the plane and +2.3% along its normal", "values": {"electron_barrier_eV": null, "hole_barrier_eV": null, "work_of_separation_J_per_m2": 2.09, "shortest_distance_across_A": 2.18, "interface_dipole_eV": null}, "standard_errors": {"electron_barrier_eV": null, "hole_barrier_eV": null, "interface_dipole_eV": null}, "definitions": {"electron_barrier_eV": "The substrate's conduction edge less the Fermi level.", "hole_barrier_eV": "The Fermi level less the substrate's valence edge.", "work_of_separation_J_per_m2": "The energy to part the interface into two relaxed slabs, with the film still strained.", "shortest_distance_across_A": "The shortest distance between an atom of the substrate and one of the film.", "interface_dipole_eV": "How far joining raises the film's levels against the substrate's, from where a common vacuum level puts them.", "standard_errors": "Rough allowances for tied endings, a field in a slab, charge in r²SCAN's bands or a semimetal's gap on the k-mesh. They aren't statistical, and leave out the method's own error."}, "search": ["the learned potential PET-MAD, with D3's dispersion, relaxed 32 placings of 2 pairs of endings, and has a work of separation of 2.25 J/m² for this one", "PbS ends, before relaxing and in one cell of its face, in PbS, PbS at 2.1 Å", "FeNi₃ ends, before relaxing and in one cell of its face, in Ni₂, FeNi at 1.2 Å, Ni₂ at 2.5 Å", "the potential has no spin, and was given Cr in place of Fe", "in the search, ferromagnetic FeNi₃ kept its bulk's structure throughout"], "other_endings": null, "bonding": "shortest distance across 2.18 Å (Ni–S, the film's atom first); contacts within 1.17 times their covalent radii and 0.7 Å of both atoms' shortest: Ni–S 12.0 per nm² at 2.18–2.43 Å, Fe–S 2.0 per nm² at 2.40 Å, Ni–Pb 14.0 per nm² at 2.59–3.06 Å, Fe–Pb 2.0 per nm² at 3.09 Å", "structure": {"cell_A": [[0.0, 5.944, 0.0], [-8.407, 0.0, 0.0], [0.0, 0.0, 48.0]], "symbols": "Pb S Pb S Pb S Pb S Pb S Pb S Pb S Pb S Pb S Pb S Pb S Pb S Pb S Pb S Pb S Pb S Pb S Pb S Pb S Pb S Pb S Pb S Fe Ni Ni Ni Fe Ni Ni Ni Fe Ni Ni Ni Fe Ni Ni Ni Fe Ni Ni Ni Fe Ni Ni Ni Fe Ni Ni Ni Fe Ni Ni Ni Fe Ni Ni Ni Fe Ni Ni Ni Fe Ni Ni Ni Fe Ni Ni Ni Fe Ni Ni Ni Fe Ni Ni Ni Fe Ni Ni Ni", "substrate_atoms": 44, "positions_from_the_learned_potential_A": [[-4.2, 0.22, 6.86], [-4.21, 2.88, 6.93], [-2.1, 3.02, 8.77], [-2.1, 0.03, 8.71], [-4.2, 0.08, 11.08], [-4.2, 2.87, 11.1], [-2.1, 2.97, 13.1], [-2.1, 0.0, 13.1], [-4.2, 0.0, 15.2], [-4.2, 2.97, 15.2], [-2.1, 2.97, 17.3], [-2.1, 0.0, 17.3], [-4.2, 0.0, 19.4], [-4.2, 2.97, 19.4], [-2.1, 2.97, 21.51], [-2.1, 0.0, 21.51], [-4.22, 0.01, 23.65], [-4.15, 2.99, 23.63], [-2.05, 3.19, 25.74], [-2.19, 5.91, 25.59], [-4.71, 0.42, 27.9], [-3.09, 2.97, 28.76], [-8.41, 0.22, 6.86], [-0.0, 2.88, 6.93], [-6.31, 3.02, 8.77], [-6.3, 0.03, 8.71], [-0.0, 0.08, 11.08], [-8.4, 2.87, 11.1], [-6.3, 2.97, 13.1], [-6.3, 0.0, 13.1], [0.0, 0.0, 15.2], [0.0, 2.97, 15.2], [-6.3, 2.97, 17.3], [-6.3, 0.0, 17.3], [0.0, 0.0, 19.4], [0.0, 2.97, 19.4], [-6.3, 2.97, 21.51], [-6.3, 0.0, 21.51], [-0.07, 0.03, 23.7], [-8.34, 2.97, 23.86], [-6.31, 3.11, 25.86], [-6.33, 5.82, 25.55], [-0.19, 0.75, 27.9], [-8.27, 3.73, 27.91], [-5.79, 4.88, 41.14], [-4.38, 0.92, 41.14], [-6.49, 0.92, 39.88], [-7.89, 4.88, 39.88], [-7.19, 2.9, 38.61], [-5.79, 4.88, 38.61], [-7.89, 4.88, 37.34], [-6.49, 0.92, 37.34], [-5.79, 4.88, 36.07], [-7.19, 2.9, 36.07], [-6.49, 0.92, 34.81], [-7.89, 4.88, 34.81], [-7.19, 2.9, 33.54], [-5.79, 4.88, 33.54], [-7.89, 4.88, 32.27], [-6.49, 0.92, 32.27], [-5.79, 4.88, 31.01], [-7.19, 2.9, 31.01], [-6.49, 0.92, 29.74], [-7.89, 4.88, 29.74], [-0.18, 0.92, 41.14], [-7.19, 2.9, 41.14], [-0.88, 2.9, 39.88], [-2.28, 0.92, 39.88], [-1.58, 4.88, 38.61], [-0.18, 0.92, 38.61], [-2.28, 0.92, 37.34], [-0.88, 2.9, 37.34], [-0.18, 0.92, 36.07], [-1.58, 4.88, 36.07], [-0.88, 2.9, 34.81], [-2.28, 0.92, 34.81], [-1.58, 4.88, 33.54], [-0.18, 0.92, 33.54], [-2.28, 0.92, 32.27], [-0.88, 2.9, 32.27], [-0.18, 0.92, 31.01], [-1.58, 4.88, 31.01], [-0.88, 2.9, 29.74], [-2.28, 0.92, 29.74], [-2.98, 2.9, 41.14], [-1.58, 4.88, 41.14], [-3.68, 4.88, 39.88], [-5.08, 2.9, 39.88], [-4.38, 0.92, 38.61], [-2.98, 2.9, 38.61], [-5.08, 2.9, 37.34], [-3.68, 4.88, 37.34], [-2.98, 2.9, 36.07], [-4.38, 0.92, 36.07], [-3.68, 4.88, 34.81], [-5.08, 2.9, 34.81], [-4.38, 0.92, 33.54], [-2.98, 2.9, 33.54], [-5.08, 2.9, 32.27], [-3.68, 4.88, 32.27], [-2.98, 2.9, 31.01], [-4.38, 0.92, 31.01], [-3.68, 4.88, 29.74], [-5.08, 2.9, 29.74]], "relaxed_positions_A": [[-4.2, 0.22, 6.86], [-4.21, 2.88, 6.93], [-2.1, 3.02, 8.77], [-2.1, 0.03, 8.71], [-4.2, 0.08, 11.08], [-4.2, 2.87, 11.1], [-2.1, 2.97, 13.1], [-2.1, 0.0, 13.1], [-4.2, 0.0, 15.2], [-4.2, 2.97, 15.2], [-2.1, 2.97, 17.3], [-2.1, 0.0, 17.3], [-4.2, 0.0, 19.4], [-4.2, 2.97, 19.4], [-2.1, 2.97, 21.51], [-2.1, 0.0, 21.51], [-4.22, 0.04, 23.65], [-4.17, 3.0, 23.67], [-2.07, 3.21, 25.74], [-2.19, 5.94, 25.62], [-4.73, 0.41, 28.02], [-3.11, 2.9, 28.69], [-8.41, 0.22, 6.86], [-0.0, 2.88, 6.93], [-6.31, 3.02, 8.77], [-6.3, 0.03, 8.71], [-0.0, 0.08, 11.08], [-8.4, 2.87, 11.1], [-6.3, 2.97, 13.1], [-6.3, 0.0, 13.1], [0.0, 0.0, 15.2], [0.0, 2.97, 15.2], [-6.3, 2.97, 17.3], [-6.3, 0.0, 17.3], [0.0, 0.0, 19.4], [0.0, 2.97, 19.4], [-6.3, 2.97, 21.51], [-6.3, 0.0, 21.51], [-0.06, 0.05, 23.69], [-8.33, 2.96, 23.84], [-6.29, 3.11, 25.79], [-6.31, 5.84, 25.59], [-0.18, 0.74, 27.87], [-8.27, 3.76, 27.91], [-5.79, 4.88, 41.1], [-4.38, 0.92, 41.1], [-6.49, 0.92, 39.83], [-7.89, 4.88, 39.83], [-7.19, 2.9, 38.57], [-5.79, 4.88, 38.57], [-7.89, 4.88, 37.3], [-6.49, 0.92, 37.3], [-5.79, 4.88, 36.03], [-7.19, 2.9, 36.03], [-6.49, 0.92, 34.78], [-7.89, 4.88, 34.78], [-7.19, 2.9, 33.51], [-5.78, 4.88, 33.52], [-7.87, 4.89, 32.26], [-6.5, 0.91, 32.28], [-5.77, 4.86, 30.95], [-7.19, 2.89, 31.03], [-6.53, 0.93, 29.84], [-7.85, 4.84, 29.76], [-0.18, 0.92, 41.1], [-7.19, 2.9, 41.1], [-0.88, 2.9, 39.83], [-2.28, 0.92, 39.83], [-1.58, 4.88, 38.57], [-0.18, 0.92, 38.57], [-2.28, 0.92, 37.3], [-0.88, 2.9, 37.3], [-0.18, 0.92, 36.03], [-1.58, 4.88, 36.03], [-0.88, 2.9, 34.78], [-2.28, 0.91, 34.78], [-1.57, 4.87, 33.51], [-0.18, 0.92, 33.52], [-2.28, 0.91, 32.29], [-0.88, 2.9, 32.26], [-0.21, 0.94, 30.95], [-1.56, 4.92, 31.03], [-0.91, 2.96, 29.71], [-2.33, 0.95, 29.75], [-2.98, 2.9, 41.1], [-1.58, 4.88, 41.1], [-3.68, 4.88, 39.83], [-5.08, 2.9, 39.83], [-4.38, 0.92, 38.57], [-2.98, 2.9, 38.57], [-5.08, 2.9, 37.3], [-3.68, 4.88, 37.3], [-2.98, 2.9, 36.03], [-4.38, 0.92, 36.03], [-3.68, 4.88, 34.78], [-5.09, 2.9, 34.78], [-4.39, 0.92, 33.52], [-2.99, 2.9, 33.54], [-5.1, 2.9, 32.26], [-3.68, 4.88, 32.27], [-2.97, 2.88, 31.09], [-4.4, 0.87, 31.03], [-3.6, 4.81, 29.77], [-5.09, 2.84, 29.76]], "largest_force_eV_per_A": 0.041}, "notes_on_the_results": {"warnings": ["Spin–orbit coupling may close or invert PbS's gap, so its edges may be out by a few tenths of an eV.", "The joined cell has rearranged, moving an atom of S in PbS by 1.4 Å, and another search could end elsewhere.", "The comparison with measurements had no search of the whole zone, and took every spin–orbit shift from r²SCAN, so it doesn't test how the edges of PbS are found here."], "why_null": "Values of electron_barrier_eV, hole_barrier_eV, interface_dipole_eV and other_endings that aren't known to be sound are left out."}, "run_times": ["structure search with the learned potential PET-MAD and D3 (104 atoms): 143 s on 16 vCPUs (Intel Xeon).", "r²SCAN+rVV10 potentials and edges of a bulk crystal in our DFT code (2 atoms): 5 s on 16 vCPUs (AMD EPYC).", "HSE06 band edges of a bulk crystal in our DFT code (2 atoms): 8 s on 16 vCPUs (AMD EPYC).", "r²SCAN+rVV10 relaxation of a slab in our DFT code, 5 runs (44 to 104 atoms): 44 to 1,771 s each on 16 vCPUs (Intel Xeon).", "r²SCAN+rVV10 single point of a slab in our DFT code, 2 runs (104 atoms): 362 to 412 s each on 60 vCPUs (Intel Xeon).", "r²SCAN+rVV10 single point of a slab in our DFT code, 3 runs (44 to 60 atoms): 60 to 287 s each on 16 vCPUs (Intel Xeon).", "HSE06 band edges of PbS, at listed points and over the zone, in our DFT code (2 atoms): 9 s on 16 vCPUs (AMD EPYC).", "HSE06 band edges of PbS over the zone, without and with spin–orbit coupling, each started from r²SCAN, in our DFT code (2 atoms): 54 s on 16 vCPUs (Intel Xeon)."]}